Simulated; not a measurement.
{"series": "Al at the grain boundaries of Mo (bcc)", "what_changes": "the boundary", "about": "These values are gathered from the members' own records, and the series may have further members that aren't given here. A pair of members is compared in the methods that have both. The methods disagree on it if two put it in opposite orders, each by more than any stated margin, and it's otherwise too close to tell if one is within that margin. Signs are counted likewise. A percentage is null where the mean size is within the margin. Agreement between methods doesn't show that they're right.", "quantities": [{"quantity": "segregation energy, in eV: the guest's lowest form at the boundary less its lowest in the bulk, so negative where it's bound", "methods_and_checks": ["r²SCAN relaxations, from a learned potential's search, with the other methods as single points on those structures, scaled to their own lattices. They're at 0 K, with one guest in a small periodic cell. In our tests on 14 cases in metals, twice the area moved the lowest segregation energy by 0.04 eV on average (6% of the mean size, and at most 0.20 eV), and the change in the work of separation by 0.05 eV on average (5% of the mean size, and at most 0.39 eV). Harder searches on other potentials found a form over 0.05 eV lower, in the bulk or at the boundary, in none of 40 random cases, and on the faces in 1 of 40. This sort missed its lab check, of segregation energies in metals. Differences between guests' enthalpies in one metal were off by 0.43 eV, or 139% of their measured size. The median of three of our higher-energy boundaries stood for a polycrystal. Ours is the lowest site's energy at 0 K, while a measurement is made hot, and averages over many sites."], "members": [{"member": "Σ3 (112)[1-10] symmetric tilt boundary", "r²SCAN": -0.03, "PBEsol": 0.01, "RPBE": -0.02}, {"member": "Σ3 (110) twist boundary", "r²SCAN": 0.02, "PBEsol": 0.05, "RPBE": 0.03}, {"member": "Σ5 (310)[001] symmetric tilt boundary", "r²SCAN": -0.14, "PBEsol": -0.1, "RPBE": -0.12}, {"member": "Σ13 (431)[-111] symmetric tilt boundary", "r²SCAN": -0.15, "PBEsol": -0.1, "RPBE": -0.11}, {"member": "Σ11 (332)[1-10] symmetric tilt boundary", "r²SCAN": -0.19, "PBEsol": -0.07, "RPBE": -0.12}, {"member": "Σ13 (510)[001] symmetric tilt boundary", "r²SCAN": -0.31, "PBEsol": -0.25, "RPBE": -0.27}, {"member": "Σ7 (321)[-111] symmetric tilt boundary", "r²SCAN": -0.41, "PBEsol": -0.34, "RPBE": -0.34}, {"member": "Σ3 (111)[1-10] symmetric tilt boundary", "r²SCAN": -0.24, "PBEsol": -0.13, "RPBE": -0.19}, {"member": "Σ11 (113)[1-10] symmetric tilt boundary", "r²SCAN": -0.47, "PBEsol": -0.35, "RPBE": -0.38}, {"member": "Σ17 (530)[001] symmetric tilt boundary", "r²SCAN": -0.16, "PBEsol": -0.11, "RPBE": -0.13}, {"member": "Σ9 (114)[1-10] symmetric tilt boundary", "r²SCAN": -0.46, "PBEsol": -0.37, "RPBE": -0.36}, {"member": "Σ19 (116)[1-10] symmetric tilt boundary", "r²SCAN": -0.67, "PBEsol": -0.59, "RPBE": -0.58}, {"member": "Σ5 (210)[001] symmetric tilt boundary", "r²SCAN": -0.27, "PBEsol": -0.19, "RPBE": -0.25}, {"member": "Σ9 (221)[1-10] symmetric tilt boundary", "r²SCAN": -0.6, "PBEsol": -0.43, "RPBE": -0.48}, {"member": "Σ5 (001) twist boundary", "r²SCAN": -0.29, "PBEsol": -0.21, "RPBE": -0.24}], "agreement": {"margin": 0.05, "all methods": {"on_each_member's_sign": {"agree": 13, "disagree": 0, "too_close_to_tell": 2}, "on_each_pair's_order": {"agree": 86, "disagree": 0, "too_close_to_tell": 19}}, "PBEsol against r²SCAN": {"on_each_member's_sign": {"agree": 13, "disagree": 0, "too_close_to_tell": 2}, "on_each_pair's_order": {"agree": 86, "disagree": 0, "too_close_to_tell": 19}, "mean_difference": 0.0793, "mean_absolute_difference_as_percent_of_the_mean_size": 27.0, "mean_absolute_difference_in_changes_between_members_as_percent_of_their_mean_size": 18.6}, "RPBE against r²SCAN": {"on_each_member's_sign": {"agree": 13, "disagree": 0, "too_close_to_tell": 2}, "on_each_pair's_order": {"agree": 89, "disagree": 0, "too_close_to_tell": 16}, "mean_difference": 0.054, "mean_absolute_difference_as_percent_of_the_mean_size": 18.4, "mean_absolute_difference_in_changes_between_members_as_percent_of_their_mean_size": 17.5}}}, {"quantity": "change in the ideal work of separation, in eV for each guest, when the boundary is parted into two free faces, with the guest in its lowest form on or just under either face", "methods_and_checks": ["r²SCAN relaxations, from a learned potential's search, with the other methods as single points on those structures, scaled to their own lattices. They're at 0 K, with one guest in a small periodic cell. In our tests on 14 cases in metals, twice the area moved the lowest segregation energy by 0.04 eV on average (6% of the mean size, and at most 0.20 eV), and the change in the work of separation by 0.05 eV on average (5% of the mean size, and at most 0.39 eV). Harder searches on other potentials found a form over 0.05 eV lower, in the bulk or at the boundary, in none of 40 random cases, and on the faces in 1 of 40. This sort passed its lab check, of the sign of a guest's effect on cohesion in metals. Most of those measurements are loose, and the size of the change is unchecked."], "members": [{"member": "Σ3 (112)[1-10] symmetric tilt boundary", "r²SCAN": -0.79, "PBEsol": -0.83, "RPBE": -0.71}, {"member": "Σ3 (110) twist boundary", "r²SCAN": -0.8, "PBEsol": -0.84, "RPBE": -0.75}, {"member": "Σ5 (310)[001] symmetric tilt boundary", "r²SCAN": -1.09, "PBEsol": -1.14, "RPBE": -0.99}, {"member": "Σ13 (431)[-111] symmetric tilt boundary", "r²SCAN": -0.82, "PBEsol": -0.87, "RPBE": -0.76}, {"member": "Σ11 (332)[1-10] symmetric tilt boundary", "r²SCAN": -0.67, "PBEsol": -0.85, "RPBE": -0.66}, {"member": "Σ13 (510)[001] symmetric tilt boundary", "r²SCAN": -0.99, "PBEsol": -1.0, "RPBE": -0.87}, {"member": "Σ7 (321)[-111] symmetric tilt boundary", "r²SCAN": -0.55, "PBEsol": -0.62, "RPBE": -0.51}, {"member": "Σ3 (111)[1-10] symmetric tilt boundary", "r²SCAN": -0.47, "PBEsol": -0.61, "RPBE": -0.42}, {"member": "Σ11 (113)[1-10] symmetric tilt boundary", "r²SCAN": -0.57, "PBEsol": -0.71, "RPBE": -0.54}, {"member": "Σ17 (530)[001] symmetric tilt boundary", "r²SCAN": -1.05, "PBEsol": -1.11, "RPBE": -0.97}, {"member": "Σ9 (114)[1-10] symmetric tilt boundary", "r²SCAN": -0.78, "PBEsol": -0.84, "RPBE": -0.73}, {"member": "Σ19 (116)[1-10] symmetric tilt boundary", "r²SCAN": -0.58, "PBEsol": -0.63, "RPBE": -0.53}, {"member": "Σ5 (210)[001] symmetric tilt boundary", "r²SCAN": -0.98, "PBEsol": -1.1, "RPBE": -0.9}, {"member": "Σ9 (221)[1-10] symmetric tilt boundary", "r²SCAN": -0.4, "PBEsol": -0.65, "RPBE": -0.43}, {"member": "Σ5 (001) twist boundary", "note": "The host's moves on the faces count from a stored cell, which moves by up to 0.5 Å with no guest.", "r²SCAN": -0.81, "PBEsol": -0.99, "RPBE": -0.81}], "agreement": {"margin": 0.05, "all methods": {"on_each_member's_sign": {"agree": 15, "disagree": 0}, "on_each_pair's_order": {"agree": 78, "disagree": 0, "too_close_to_tell": 27}}, "PBEsol against r²SCAN": {"on_each_member's_sign": {"agree": 15, "disagree": 0}, "on_each_pair's_order": {"agree": 78, "disagree": 0, "too_close_to_tell": 27}, "mean_difference": -0.096, "mean_absolute_difference_as_percent_of_the_mean_size": 12.7, "mean_absolute_difference_in_changes_between_members_as_percent_of_their_mean_size": 30.4}, "RPBE against r²SCAN": {"on_each_member's_sign": {"agree": 15, "disagree": 0}, "on_each_pair's_order": {"agree": 88, "disagree": 0, "too_close_to_tell": 17}, "mean_difference": 0.0513, "mean_absolute_difference_as_percent_of_the_mean_size": 7.3, "mean_absolute_difference_in_changes_between_members_as_percent_of_their_mean_size": 17.8}}}]}